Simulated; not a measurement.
{"formula": "Sr3SnAt2", "space_group": "Immm", "property": "effective masses", "method": {"name": "r²SCAN+rVV10 without spin–orbit coupling or phonons, as the bare bands' conductivity masses, averaged over each edge's carriers at 300 K", "program": "The DFT code and BoltzTraP2 26.3.1", "known_error": "In our tests against HSE06 with spin–orbit coupling, r²SCAN's mean masses were 8% off for the electrons of 12 semiconductors and 13% off for the holes of nine, which were mostly too light."}, "notes": ["A carrier's mass is the harmonic mean over directions.", "The distance to the next band is the least at one k-point, among the states within 0.1 eV of the edge.", "Spin–orbit coupling on its heavy atoms can change the masses markedly.", "Coordinates of k are in the reciprocal axes of the conventional cell.", "The remaining notes are on the crystal's structure and ground state.", "Nearly all the compounds of At from which the hull is built are copies of like elements' compounds, so a missing competing phase is likelier than usual.", "Spin–orbit coupling, left out unless a result names it, is strong in At. In our r²SCAN tests it raised four astatides' formation energies by 0.2 eV per At atom, lowered KAtF₄'s by as much, and narrowed the astatides' gaps by up to 0.9 eV."], "caution": "Some of these results are doubtful; see the notes after them.", "structure": {"cell": {"a": 4.933, "b": 6.713, "c": 15.129}, "sites": [["Sr", "2a", 0, 0, 0], ["Sr", "4i", 0, 0, 0.3625], ["Sn", "2d", 0.5, 0, 0.5], ["At", "4j", 0.5, 0, 0.1814]], "relaxed_in": "r²SCAN+rVV10", "starting_structure": "a guess, made by putting other elements into another crystal's structure, with its cell estimated from like compounds, by learned potentials and a fit to DFT's volumes"}, "values": {"electron_mass_mₑ": 0.26, "electron_masses_by_direction_mₑ": {"along a": 0.17, "along c": 0.26, "along b": 0.52}, "electron_density_of_states_mass_mₑ": 0.36, "effective_density_of_conduction_states_at_300_K_per_cm3": 5.4e+18, "conduction_bottom_at": "Γ", "distance_to_the_next_conduction_band_eV": 0.85, "hole_mass_mₑ": 0.34, "hole_masses_by_direction_mₑ": {"along a": 0.13, "along b": 1.4, "along c": 2.4}, "hole_density_of_states_mass_mₑ": 0.62, "effective_density_of_valence_states_at_300_K_per_cm3": 1.2e+19, "valence_top_at": "Γ", "distance_to_the_next_valence_band_eV": 0.65}, "ground_state": {"method": "r²SCAN+rVV10", "program": "dft", "energy_above_hull_meV_per_atom": 7, "magnetic_order": "none"}, "notes_on_the_results": {"notes": ["With spin–orbit coupling the conduction bottom is at the zone-boundary point k = (0, 0, 1), so the electrons' masses may differ from these.", "The remaining notes are on the crystal's structure and ground state.", "In r²SCAN+rVV10, a gap as narrow as this crystal's is often half the real one, or less."]}, "run_times": {"this_property": ["r²SCAN+rVV10 single point with band energies (6 atoms, 96 k-points, bands at 48 k-points): 44 s on 4 vCPUs (Intel Xeon).", "r²SCAN+rVV10 single point with band energies, 5 runs (6 atoms, 96 k-points): from 18 s (bands at 182 k-points) to 38 s (bands at 320 k-points) on 16 vCPUs, summing to 2.5 min.", "BoltzTraP2, band interpolation and Boltzmann transport (6 atoms, 3 bands, 703 irreducible k-points): 32 s on 4 vCPUs (AMD EPYC).", "Together these used 46 vCPU-minutes."]}}